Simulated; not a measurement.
{"formula": "NaCmCl4", "space_group": "P-1", "property": "magnetic ground state among collinear orders", "method": {"name": "r²SCAN+rVV10", "program": "dft", "known_error": "On compounds of Ce, Yb and the actinides in our tests, it told rightly whether a magnet has a net moment or is an antiferromagnet in 29 of 41, and gave moments to 30 of 43 that have no magnetic order."}, "notes": ["The moments are spins alone, and a site's is that within a sphere whose radius is about 0.4 of its atom's shortest bond.", "The values with spin–orbit coupling rest on a further run, with no atom moved and the spins started along c. All the others leave it out.", "Nearly all the compounds of Cm from which the hull is built are copies of like elements' compounds, so a missing competing phase is likelier than usual.", "The gap of a halide in r²SCAN+rVV10 is typically 25 to 35% too narrow, by our tests.", "With spin–orbit coupling a gap in r²SCAN+rVV10 is usually too narrow, so it needn't be nearer the real one than the gap without."], "caution": "Some of these results are doubtful; see the notes after them.", "structure": {"cell": {"a": 6.562, "b": 6.73, "c": 6.97, "alpha": 89.91, "beta": 88.68, "gamma": 80.56}, "sites": [["Na", "2i", 0.2235, 0.1895, 0.0436], ["Cm", "2i", 0.2118, 0.7026, 0.4423], ["Cl", "2i", 0.0603, 0.4963, 0.7534], ["Cl", "2i", 0.0833, 0.9947, 0.7215], ["Cl", "2i", 0.4011, 0.7844, 0.1209], ["Cl", "2i", 0.4176, 0.3012, 0.3845]], "relaxed_in": "r²SCAN+rVV10", "starting_structure": "a guess, made by putting other elements into another crystal's structure, with its cell estimated from like compounds, by learned potentials and a fit to DFT's volumes"}, "values": {"magnetic_order": "antiferromagnetic", "kind_of_order_is_decided_in_this_method": true, "net_moment_μB_per_formula_unit": 0.0, "site_moments_μB": {"Cm": [6.64, -6.64]}, "with_spin_orbit": {"sizes_of_spin_moments_μB": {"Cm": 6.47}}, "without_it_on_the_same_k_points": {"sizes_of_spin_moments_μB": {"Cm": 6.64}}, "list_of_orders": [{"order": "spins opposed in all of the Cm–Cm pairs at 4.26 Å, all at 4.38 Å, none at 4.54 Å and all at 6.97 Å", "energy_meV_per_magnetic_atom": -3.4}, {"order": "spins opposed in all of the Cm–Cm pairs at 4.26 Å, all at 4.38 Å, none at 4.54 Å and none at 6.97 Å", "energy_meV_per_magnetic_atom": -3.4}, {"order": "spins opposed in all of the Cm–Cm pairs at 4.26 Å, all at 4.38 Å, all at 4.54 Å and all at 6.97 Å", "energy_meV_per_magnetic_atom": -3.3}, {"order": "the ground state's order (spins opposed in all of the Cm–Cm pairs at 4.26 Å, all at 4.38 Å, all at 4.54 Å and none at 6.97 Å)", "energy_meV_per_magnetic_atom": -3.3}, {"order": "parallel spins", "energy_meV_per_magnetic_atom": 0}]}, "ground_state": {"method": "r²SCAN+rVV10", "program": "dft", "energy_above_hull_meV_per_atom": 23}, "notes_on_the_results": {"notes": ["By their coarse meshes of k-points, the list's energies can be several meV off.", "Spins are opposed in all of the Cm–Cm pairs at 4.26 Å and in all at 4.38 Å. The spins form alternating (100) layers, 2.7 to 3.7 Å apart.", "This is the lowest state found from 16 collinear starts. The list's distances and energies, per Cm, are from rougher runs with fewer k-points, on the structure relaxed from parallel spins. With the full k-points, and relaxed only where that promised a gain, this state lies 3.3 meV per Cm below parallel spins. Relaxing this order promised next to no gain, so its structure is the one to which the parallel start relaxed. The order that is lowest in the list has no final run to set against this one, so the pattern of the opposed spins is in doubt. The list leaves out further states, from −2.1 up."]}}